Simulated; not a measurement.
{"formula": "Ba2SrRuO6", "space_group": "I4/m", "property": "phonon spectrum", "method": {"name": "harmonic phonons by finite displacements in r²SCAN", "program": "The DFT code for the forces and phonopy 4.13 for the interpolation, with our own scripts for the force constants and sums", "known_error": "In our tests on crystals that r²SCAN makes magnetic metals, the highest optical frequency at Γ, without any longitudinal shift, was typically 4% from the measured one and at worst 19% (12 crystals), but it gave a stable ferromagnet (hcp Co) a large imaginary mode in two programs."}, "notes": ["The force constants are from frozen waves at 4 distinct wavevectors, on a superlattice that is at least 11 Å across. The softest waves were calculated again with more k-points.", "The electrons are smeared by 0.15 eV, which weakens any anomaly that comes from the Fermi surface.", "The sums over the modes are given whether or not the crystal survives to each temperature, and leave out anharmonicity, thermal expansion, the electrons' part and the spins' part.", "The k-points can move a metal's low modes far: in our tests a denser mesh raised one by half in one metal, and made a large imaginary one real in another.", "The spectrum is that of this magnetic state, and weak moments that the real metal lacks could hide an instability.", "An instability that the Fermi surface causes between the calculated wavevectors could be missed, as could a weak one to a uniform strain.", "The Debye temperature is that of a Debye spectrum with the same mean frequency, and can lie far from the usual one, which rests on the sound waves.", "Wavevectors q are in the reciprocal axes of the conventional cell.", "The remaining notes are on the crystal's structure and ground state.", "Without a U, r²SCAN can turn an insulating oxide or halide with moments into a metal.", "r²SCAN can give a metal moments that are too large, or that the real one lacks, and can choose the wrong order."], "caution": "Some of these results are doubtful; see the notes after them.", "structure": {"cell": {"a": 5.974, "c": 8.695}, "sites": [["Ba", "4d", 0, 0.5, 0.25], ["Sr", "2a", 0, 0, 0], ["Ru", "2b", 0, 0, 0.5], ["O", "4e", 0, 0, 0.276], ["O", "8h", 0.2307, 0.3293, 0]], "relaxed_in": "r²SCAN", "starting_structure": "a guess, made by putting other elements into another crystal's structure, and relaxing or resizing it with learned potentials"}, "values": {"has_imaginary_modes": false, "highest_frequency_cm-1": 737, "optical_frequencies_at_gamma_cm-1": [44, 44, 97, 97, 102, 103, 103, 125, 168, 184, 184, 195, 233, 233, 257, 346, 346, 354, 361, 361, 396, 486, 510, 539, 566, 566, 737], "frequencies_at_zone_boundary_cm-1": {"q = (1/2, 0, 1/2)": [32, 59, 65, 71, 76, 80, 111, 129, 129, 137, 137, 170, 176, 178, 198, 227, 258, 263, 346, 350, 360, 361, 393, 410, 470, 507, 549, 575, 594, 701], "q = (1/2, 1/2, 0)": [46, 57, 69, 71, 77, 84, 90, 107, 110, 117, 155, 163, 184, 194, 198, 250, 250, 267, 341, 367, 372, 376, 399, 412, 447, 533, 548, 569, 600, 639], "q = (0, 0, 1)": [53, 53, 58, 58, 72, 77, 101, 101, 128, 153, 156, 156, 178, 178, 198, 242, 242, 260, 339, 339, 364, 364, 422, 426, 526, 550, 558, 562, 562, 648]}, "dispersion_cm-1": {"(ζ, 0, 0)": {"ζ = 0": [0, 0, 0, 44, 44, 97, 97, 102, 103, 103, 125, 168, 184, 184, 195, 233, 233, 257, 346, 346, 354, 361, 361, 396, 486, 510, 539, 566, 566, 737], "ζ = 1/2*": [56, 61, 64, 66, 76, 77, 110, 125, 127, 132, 133, 157, 175, 198, 199, 233, 257, 260, 342, 346, 350, 378, 396, 410, 485, 510, 546, 575, 584, 698], "ζ = 1": [53, 53, 58, 58, 72, 77, 101, 101, 128, 153, 156, 156, 178, 178, 198, 242, 242, 260, 339, 339, 364, 364, 422, 426, 526, 550, 558, 562, 562, 648]}, "(ζ, ζ, 0)": {"ζ = 0": [0, 0, 0, 44, 44, 97, 97, 102, 103, 103, 125, 168, 184, 184, 195, 233, 233, 257, 346, 346, 354, 361, 361, 396, 486, 510, 539, 566, 566, 737], "ζ = 1/4*": [44, 49, 57, 72, 82, 88, 92, 100, 114, 130, 132, 141, 185, 197, 197, 239, 252, 255, 339, 349, 373, 375, 381, 391, 471, 520, 539, 565, 578, 711], "ζ = 1/2": [46, 57, 69, 71, 77, 84, 90, 107, 110, 117, 155, 163, 184, 194, 198, 250, 250, 267, 341, 367, 372, 376, 399, 412, 447, 533, 548, 569, 600, 639]}, "(0, 0, ζ)": {"ζ = 0": [0, 0, 0, 44, 44, 97, 97, 102, 103, 103, 125, 168, 184, 184, 195, 233, 233, 257, 346, 346, 354, 361, 361, 396, 486, 510, 539, 566, 566, 737], "ζ = 1/2*": [24, 24, 70, 70, 72, 88, 98, 98, 119, 119, 144, 166, 179, 183, 183, 239, 239, 257, 339, 339, 366, 366, 385, 411, 497, 517, 554, 564, 564, 708], "ζ = 1": [53, 53, 58, 58, 72, 77, 101, 101, 128, 153, 156, 156, 178, 178, 198, 242, 242, 260, 339, 339, 364, 364, 422, 426, 526, 550, 558, 562, 562, 648]}}, "density_of_states": {"bin_width_cm-1": 40, "percent_of_modes": [1, 17, 10, 12, 10, 2, 8, 0, 9, 7, 4, 2, 3, 4, 7, 0, 1, 2, 0]}, "mean_frequency_cm-1": 269, "mean_frequency_by_element_cm-1": {"Ba": 81, "Sr": 168, "Ru": 263, "O": 350}, "debye_temperature_of_the_mean_frequency_K": 517, "widest_gap_cm-1": 71, "branch_groups": [{"branches": 15, "range_cm-1": [0, 205], "kinetic_energy_percent": {"Ba": 40, "O": 31, "Sr": 19, "Ru": 11}}, {"branches": 3, "range_cm-1": [227, 267], "kinetic_energy_percent": {"O": 94}}, {"branches": 6, "range_cm-1": [338, 426], "kinetic_energy_percent": {"O": 82, "Ru": 17}}, {"branches": 5, "range_cm-1": [441, 600], "kinetic_energy_percent": {"O": 95}}, {"branches": 1, "range_cm-1": [639, 737], "kinetic_energy_percent": {"O": 92}}], "zero_point_energy_meV_per_atom": 50.1, "vibrational_free_energy_meV_per_atom": {"50 K": 50, "100 K": 46, "200 K": 31, "298 K": 7, "600 K": -107, "1000 K": -314}, "vibrational_entropy_J_per_K_mol_atoms": {"50 K": 3.5, "100 K": 9.5, "200 K": 19.7, "298 K": 27.5, "600 K": 43.3, "1000 K": 55.7}, "isochoric_heat_capacity_J_per_K_mol_atoms": {"50 K": 6.0, "100 K": 11.6, "200 K": 18.0, "298 K": 21.0, "600 K": 23.8, "1000 K": 24.5}, "isochoric_specific_heat_at_298_K_J_per_g_K": 0.375, "mean_on_site_force_constant_N_per_m": {"Ba": 67, "Sr": 162, "Ru": 568, "O": 144}, "rms_displacement_along_one_axis_at_298_K_Å": null, "rms_displacement_along_one_axis_at_0_K_Å": null, "rms_displacement_by_axis_at_298_K_Å": null}, "ground_state": {"method": "r²SCAN", "program": "dft", "energy_above_hull_meV_per_atom": 2, "magnetic_order": "ferromagnetic", "kind_of_order_is_decided_in_this_method": false}, "notes_on_the_results": {"notes": ["No mode is imaginary at the wavevectors that were calculated. Between them the interpolation dips to 13i cm⁻¹ in a few modes, which is probably its own error. Calculated directly at q = (0, 0, 1/4), where it gave 13i, the lowest mode is 14 cm⁻¹.", "The zone's boundary is listed only where a wave doubles the cell. The softest mode there has 59% of its kinetic energy on Ba, 30% on O and 11% on Sr. O moves furthest.", "The displacements are unsettled and may be far off, and the sums at 50 to 200 K are less sure than the rest, since they rest on the longest waves, which the interpolation makes too soft.", "It's calculated as a metal, without LO–TO splitting, so if the real crystal has a gap, the top of each band of modes may be too low.", "The forces are those of its calculated ferromagnetic order at 0 K.", "The dispersion's lines are in the reciprocal axes of the conventional cell, and run from Γ up to the wave that doubles the primitive cell. A point with * is interpolated, which is least sure for the lowest branches, and can make a real mode imaginary. Here the interpolation may well make the lowest modes too soft.", "The remaining notes are on the crystal's structure and ground state.", "The magnetic order is undecided, since the lowest states are too close to rank with confidence.", "The Ru ions lie on a symmetry axis and, by a rough count from the net moment, may have their d level partly filled. Uniform strains that split it led to no clearly lower state, but no run started from a Jahn–Teller distortion that alternates from ion to ion. So r²SCAN could have missed a gap that needs such a distortion, or an order of the orbitals or charges.", "The ground state leaves out spin–orbit coupling, which is strong on Ru, and can change or remove the moments, and with them the order and any gap."]}, "run_times": {"this_property": ["r²SCAN single point, 82 runs (spin-polarised): from 14 s (10 atoms, 8×8×8 k-mesh) to 5.3 min (80 atoms, 50 k-points) on 16 vCPUs (AMD EPYC), summing to 3.0 h.", "phonopy, phonon spectrum and thermal properties from given force constants (10 atoms): 2 s on 4 vCPUs (AMD EPYC).", "phonopy, phonon density of states from given force constants (10 atoms): 2 s on 4 vCPUs (AMD EPYC).", "phonopy, phonon dispersion from given force constants (10 atoms): 1 s on 4 vCPUs (AMD EPYC).", "Together these used 48 vCPU-hours."]}}